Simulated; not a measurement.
{"material": "Fd-3m Si(111) on C2/c ZnSiO₃(100)", "family": "junctions of semiconductors and insulators", "design": {"substrate": "ZnSiO3", "film": "Si", "fit": 1}, "method": "One abrupt interface between two stoichiometric slabs in vacuum, at 0 K, with the film strained to the substrate. Indices are on the axes of each space group's standard setting. Each crystal was relaxed beforehand in r²SCAN+rVV10 in VASP. The learned potential PET-MAD ranked its faces and endings, and with D3 chose the arrangement, and but for magnetic metals and some other magnets set the film's thinning and inner displacements and each slab's far face, which DFT holds as they are. r²SCAN+rVV10 in our DFT code (PAW, 480 eV, dipole correction) relaxed up to 6 Å on each side of the interface, and the same atoms of each slab alone, for up to three pairs of endings. The values are those of the pair with the highest work of separation less the cost of its two cuts, which is the potential's less what the bare slabs gain in DFT. A bare slab of diamond, Si, Ge or SiC is then run again, as a single point, from parallel and opposed spins on its atoms that lack a fourth neighbour. If that lowers it by over 0.02 J/m², the joined cell is run from the same start. A cell that spin lowers by over 0.005 J/m², and leaves with a force of over 0.3 eV/Å, is relaxed again with it, and each cell's lowest state counts. That is done for the first pair of endings, and for any other that trails it by less than the first's bare slabs gain plus 0.15 J/m², and their ranking then counts each joined cell's gain too. Band edges are those of the unstrained bulk crystals in HSE06, plus any spin–orbit shift, lined up by the atoms' potentials in each slab's middle, and followed to the interface along any field there. The spin–orbit shifts of ZnSiO₃ are from r²SCAN in VASP.", "check_against_measurements": {"summary": "The valence offsets were compared with published measurements on 103 pairs, whatever face was measured, and the conduction offsets on 40, many of them derived from measured gaps. They were 0.91 and 0.93 eV off (root mean square). Half of the valence offsets were within 0.38 eV, but 19 missed by over 1 eV, and the worst by 3.9 eV. Sorted afterwards, those with a face that is said to be made neutral by a partly filled plane, or with a warning of a field, did no better than predicting no change, and those with a gap of over 6 eV were about 1.2 eV off. The work and the dipole are unchecked. About a fifth of the library was added after this comparison: most of its magnets, ordered alloys and semimetals, every crystal of over 24 atoms, and those with Pr, Nd or a noble gas.", "properties": {"valence offset": {"bar": "missed, with a mean error in a change of 0.92 eV, against a bar of 0.35 and 1.76 for predicting no change", "least_change_taken_as_resolved": "0.95 eV"}, "conduction offset": {"bar": "missed, with a mean error in a change of 0.70 eV, against a bar of 0.35 and 1.42 for predicting no change", "least_change_taken_as_resolved": "0.95 eV"}}}, "known_limit": "Our DFT code often warns that a k-mesh, which is shifted off Γ, lacks the crystal's symmetry. For 107 bulk crystals with that warning, the HSE06 gaps were within 0.1 eV of VASP's. Its effect on the slabs is untested.", "warnings": ["Nothing tests how far the two crystals would react in time, or whether this interface could be grown. Other faces, endings or oxygen contents can give very different values."], "caution": "Some of these results are doubtful; see the notes after them.", "substrate": {"formula": "ZnSiO3", "space_group": "C2/c", "lattice_lengths_A": [9.714, 9.108, 5.284], "face": "(100)", "cells_in_the_ending": 1, "outer_planes_before_relaxing": "Zn₂, O₆ at 1.2 Å, Si₂ at 1.8 Å, Si₂ at 2.8 Å (the cut goes through a plane of Zn₄, and leaves it partly filled, with Zn₂)", "on_the_relaxed_bare_face": "each element's outermost atom lies at a depth of 0.0 Å for Zn, 0.2 Å for O and 1.0 Å for Si", "hse06_gap_eV": 5.55, "r2scan_rvv10_gap_without_spin_orbit_coupling_eV": 4.15, "spin_orbit_coupling_included": true, "bare_ionisation_energy_eV": 7.8, "bare_electron_affinity_eV": 2.25}, "film": {"formula": "Si", "space_group": "Fd-3m", "lattice_lengths_A": [5.431, 5.431, 5.431], "face": "(111)", "cells_in_the_ending": 1, "outer_planes_before_relaxing": "Si, Si at 0.8 Å", "note": "The lattice lengths are the unstrained crystal's, and the bare levels the strained film's.", "hse06_gap_eV": 1.12, "r2scan_rvv10_gap_without_spin_orbit_coupling_eV": 0.72, "spin_orbit_coupling_included": false, "bare_ionisation_energy_eV": 5.34, "bare_electron_affinity_eV": 4.22}, "fit": "7 cells of Si(111) on 2 of ZnSiO₃(100), with [2-31] along [01-1], in 96.3 Å² and 279 atoms; the film is strained by +4.0% and +3.5% in the plane and −1.5% along its normal", "values": {"valence_offset_eV": 2.99, "conduction_offset_eV": -1.44, "work_of_separation_J_per_m2": 1.45, "shortest_distance_across_A": 1.68, "interface_dipole_eV": 0.53, "alignment": "straddling (type I), with the lower conduction edge in Si and the higher valence edge in Si"}, "standard_errors": {}, "definitions": {"valence_offset_eV": "The film's valence edge less the substrate's.", "conduction_offset_eV": "The film's conduction edge less the substrate's.", "work_of_separation_J_per_m2": "The energy to part the interface into two relaxed slabs, with the film still strained.", "shortest_distance_across_A": "The shortest distance between an atom of the substrate and one of the film.", "interface_dipole_eV": "How far joining raises the film's levels against the substrate's, from where a common vacuum level puts them."}, "search": ["the learned potential PET-MAD, with D3's dispersion, relaxed 32 placings, and has a work of separation of 1.70 J/m² for this one", "ZnSiO₃ ends, before relaxing and in one cell of its face, in Zn₂, O₆ at 1.2 Å, Si₂ at 1.8 Å, Si₂ at 2.8 Å (the cut goes through a plane of Zn₄, and leaves it partly filled, with Zn₂)", "Si ends, before relaxing and in one cell of its face, in Si, Si at 0.8 Å", "the far face of Si, away from the interface, is capped with hydrogen, which the count of atoms includes"], "other_endings": [], "bonding": "shortest distance across 1.68 Å (Si–O, the film's atom first); contacts within 1.17 times their covalent radii and 0.7 Å of both atoms' shortest: Si–O 3.1 per nm² at 1.68–1.70 Å, Si–Zn 4.2 per nm² at 2.26–2.38 Å", "structure": {"cell_A": [[5.284, 9.108, 0.0], [-5.284, 9.108, 0.0], [0.0, 0.0, 56.0]], "symbols": "Zn Zn O O O O O O Si Si Si Si O O O O O O Zn Zn Zn Zn O O O O O O Si Si Si Si O O O O O O Zn Zn Zn Zn O O O O O O Si Si Si Si O O O O O O Zn Zn Zn Zn O O O O O O Si Si Si Si O O O O O O Zn Zn Zn Zn O O O O O O Si Si Si Si O O O O O O Zn Zn Zn Zn O O O O O O Si Si Si Si O O O O O O Zn Zn Zn Zn O O O O O O Si Si Si Si O O O O O O Zn Zn Zn Zn O O O O O O Si Si Si Si O O O O O O Zn Zn Si Si Si Si Si Si Si Si Si Si Si Si Si Si Si Si H Si Si Si Si Si Si Si Si Si Si Si Si Si Si Si Si H Si Si Si Si Si Si Si Si Si Si Si Si Si Si Si Si H Si Si Si Si Si Si Si Si Si Si Si Si Si Si Si Si H Si Si Si Si Si Si Si Si Si Si Si Si Si Si Si Si H Si Si Si Si Si Si Si Si Si Si Si Si Si Si Si Si H Si Si Si Si Si Si Si Si Si Si Si Si Si Si Si Si H", "substrate_atoms": 160, "positions_from_the_learned_potential_A": [[-0.11, 10.02, 6.59], [0.04, 15.67, 6.92], [0.85, 2.44, 6.92], [3.46, 6.56, 6.88], [-1.91, 9.93, 7.07], [0.7, 8.33, 7.12], [-1.24, 13.2, 7.21], [1.33, 5.0, 7.17], [0.3, 3.71, 7.65], [2.95, 5.25, 7.62], [-1.97, 9.9, 8.65], [0.71, 8.4, 8.76], [-0.45, 9.47, 9.22], [2.2, 8.81, 9.23], [0.36, 3.78, 9.29], [2.96, 5.3, 9.26], [-2.36, 11.28, 9.41], [0.28, 6.93, 9.32], [1.37, 5.46, 10.46], [-1.28, 12.66, 10.42], [1.35, 2.39, 10.42], [-1.31, 15.77, 10.39], [2.46, 6.9, 11.54], [-0.18, 11.31, 11.54], [-0.29, 14.43, 11.55], [-2.93, 12.89, 11.55], [0.68, 8.85, 11.73], [-1.96, 9.36, 11.73], [2.15, 8.33, 12.22], [-0.49, 9.88, 12.22], [-0.3, 14.44, 13.19], [-2.94, 12.89, 13.19], [1.17, 4.81, 13.68], [-1.47, 13.41, 13.68], [2.14, 8.34, 13.85], [-0.5, 9.88, 13.85], [-0.61, 15.87, 13.87], [-3.25, 11.46, 13.87], [-2.16, 10.05, 14.97], [0.48, 8.16, 14.97], [3.12, 6.95, 14.97], [0.48, 2.15, 14.97], [-1.08, 11.46, 16.07], [1.56, 6.76, 16.07], [-3.83, 9.88, 16.09], [4.09, 8.34, 16.09], [2.42, 4.3, 16.26], [-0.22, 13.92, 16.26], [-1.39, 12.89, 16.75], [1.25, 5.33, 16.75], [-3.84, 9.88, 17.72], [4.09, 8.33, 17.72], [-2.37, 9.36, 18.21], [0.27, 8.85, 18.21], [-1.47, 12.92, 18.4], [1.26, 5.32, 18.42], [1.09, 2.17, 18.45], [3.74, 6.93, 18.45], [-0.45, 14.66, 19.51], [-3.1, 12.5, 19.54], [-0.4, 11.5, 19.37], [2.24, 6.68, 19.67], [0.65, 6.74, 20.79], [-1.85, 11.21, 20.51], [-1.86, 14.86, 21.01], [0.72, 3.37, 20.99], [4.46, 9.22, 20.7], [-3.4, 9.11, 20.73], [0.55, 8.03, 21.77], [-2.05, 9.82, 21.31], [-1.93, 14.38, 22.54], [0.59, 3.87, 22.53], [-0.89, 13.11, 22.71], [1.83, 4.87, 22.89], [0.51, 7.68, 23.41], [-2.26, 10.04, 22.89], [-1.41, 15.31, 23.8], [0.72, 2.82, 23.8], [4.45, 9.19, 23.89], [-0.73, 10.93, 23.62], [-0.11, 0.92, 6.59], [0.04, 6.56, 6.92], [0.85, 11.55, 6.92], [-1.83, 6.56, 6.88], [3.38, 9.93, 7.07], [-4.59, 8.33, 7.12], [-1.24, 4.09, 7.21], [1.33, 14.11, 7.17], [0.3, 12.82, 7.65], [-2.33, 5.25, 7.62], [3.31, 9.9, 8.65], [-4.58, 8.4, 8.76], [4.83, 9.47, 9.22], [-3.08, 8.81, 9.23], [0.36, 12.88, 9.29], [-2.33, 5.3, 9.26], [2.93, 11.28, 9.41], [0.28, 16.04, 9.32], [1.37, 14.57, 10.46], [-1.28, 3.56, 10.42], [1.35, 11.49, 10.42], [-1.31, 6.66, 10.39], [-2.83, 6.9, 11.54], [-0.18, 2.2, 11.54], [-0.29, 5.33, 11.55], [2.35, 12.89, 11.55], [-4.6, 8.85, 11.73], [3.32, 9.36, 11.73], [-3.14, 8.33, 12.22], [4.79, 9.88, 12.22], [-0.3, 5.33, 13.19], [2.35, 12.89, 13.19], [1.17, 13.92, 13.68], [-1.47, 4.3, 13.68], [-3.14, 8.34, 13.85], [4.78, 9.88, 13.85], [-0.61, 6.76, 13.87], [2.04, 11.46, 13.87], [3.12, 10.05, 14.97], [0.48, 17.27, 14.97], [-2.16, 6.95, 14.97], [0.48, 11.26, 14.97], [-1.08, 2.35, 16.07], [-3.72, 6.76, 16.07], [1.45, 9.88, 16.09], [-1.19, 8.34, 16.09], [2.42, 13.41, 16.26], [-0.22, 4.81, 16.26], [-1.39, 3.78, 16.75], [1.25, 14.44, 16.75], [1.45, 9.88, 17.72], [-1.2, 8.33, 17.72], [2.91, 9.36, 18.21], [-5.01, 8.85, 18.21], [-1.34, 3.79, 18.38], [1.25, 14.45, 18.37], [1.13, 11.34, 18.31], [-1.5, 6.93, 18.42], [-0.42, 5.58, 19.42], [2.19, 12.8, 19.36], [-0.49, 2.39, 19.6], [-3.07, 6.75, 19.47], [0.64, 16.05, 20.5], [3.02, 11.27, 20.38], [-2.05, 5.27, 20.5], [0.48, 13.0, 20.45], [-0.65, 8.98, 21.19], [1.94, 8.87, 21.44], [-4.79, 8.38, 21.18], [3.13, 9.99, 21.33], [-2.11, 5.47, 22.11], [0.59, 12.85, 22.04], [-0.87, 4.59, 22.75], [1.77, 13.83, 22.59], [0.42, 17.46, 22.79], [3.56, 10.53, 22.79], [-2.1, 6.97, 22.56], [0.93, 11.39, 22.63], [-3.03, 8.25, 23.61], [2.61, 11.9, 23.75], [-1.16, 8.72, 47.91], [-2.68, 10.46, 47.21], [-2.67, 10.46, 44.86], [-0.41, 10.9, 44.12], [-0.41, 10.9, 41.77], [-1.16, 8.73, 41.04], [-1.16, 8.73, 38.68], [-2.67, 10.46, 37.95], [-2.67, 10.46, 35.59], [-0.41, 10.89, 34.86], [-0.41, 10.9, 32.5], [-1.16, 8.73, 31.77], [-1.18, 8.73, 29.39], [-2.71, 10.5, 28.73], [-2.71, 10.49, 26.4], [-0.43, 10.95, 25.85], [-1.17, 8.72, 49.41], [1.85, 11.33, 47.91], [0.34, 13.06, 47.21], [0.35, 13.07, 44.86], [2.61, 13.5, 44.12], [2.61, 13.5, 41.77], [1.85, 11.33, 41.04], [1.86, 11.33, 38.68], [0.34, 13.06, 37.95], [0.35, 13.06, 35.59], [2.61, 13.5, 34.86], [2.61, 13.5, 32.5], [1.85, 11.33, 31.77], [1.83, 11.34, 29.39], [0.32, 13.12, 28.66], [0.31, 13.16, 26.3], [2.61, 13.34, 25.64], [1.85, 11.33, 49.41], [-1.92, 12.63, 47.91], [1.85, 5.25, 47.21], [1.86, 5.26, 44.86], [-1.17, 14.8, 44.12], [-1.16, 14.8, 41.77], [-1.92, 12.63, 41.04], [-1.92, 12.63, 38.68], [1.85, 5.26, 37.95], [1.86, 5.26, 35.59], [-1.16, 14.8, 34.86], [-1.16, 14.8, 32.5], [-1.92, 12.63, 31.77], [-1.95, 12.68, 29.39], [1.82, 5.28, 28.51], [1.78, 5.32, 26.04], [-1.23, 14.93, 25.43], [-1.92, 12.63, 49.41], [1.1, 15.23, 47.91], [-0.41, 16.96, 47.21], [-0.41, 16.97, 44.86], [-3.43, 8.29, 44.12], [-3.43, 8.29, 41.77], [1.1, 15.23, 41.04], [1.1, 15.23, 38.68], [-0.41, 16.97, 37.95], [-0.41, 16.97, 35.59], [-3.43, 8.29, 34.86], [-3.43, 8.29, 32.5], [1.1, 15.23, 31.77], [1.17, 15.23, 29.41], [-0.41, 16.92, 28.79], [-0.39, 16.93, 26.48], [-3.41, 8.28, 25.85], [1.1, 15.23, 49.41], [2.61, 7.42, 47.91], [1.1, 9.16, 47.21], [1.1, 9.16, 44.86], [3.36, 9.59, 44.12], [3.37, 9.59, 41.77], [2.61, 7.42, 41.04], [2.61, 7.43, 38.68], [1.1, 9.16, 37.95], [1.1, 9.16, 35.59], [3.36, 9.59, 34.86], [3.37, 9.59, 32.5], [2.61, 7.42, 31.77], [2.59, 7.4, 29.41], [1.09, 9.13, 28.66], [1.1, 9.18, 26.3], [3.43, 9.58, 25.92], [2.6, 7.42, 49.41], [0.34, 0.92, 47.91], [-1.17, 2.65, 47.21], [-1.16, 2.66, 44.86], [1.1, 3.09, 44.12], [1.1, 3.09, 41.77], [0.34, 0.92, 41.04], [0.35, 0.92, 38.68], [-1.16, 2.65, 37.95], [-1.16, 2.65, 35.59], [1.1, 3.09, 34.86], [1.1, 3.09, 32.5], [0.34, 0.92, 31.77], [0.33, 0.9, 29.45], [-1.15, 2.66, 28.8], [-1.13, 2.64, 26.49], [1.01, 3.03, 25.44], [0.34, 0.92, 49.41], [-0.41, 4.82, 47.91], [-1.92, 6.55, 47.21], [-1.92, 6.56, 44.86], [0.34, 6.99, 44.12], [0.35, 6.99, 41.77], [-0.41, 4.82, 41.04], [-0.41, 4.82, 38.68], [-1.92, 6.56, 37.95], [-1.92, 6.56, 35.59], [0.34, 6.99, 34.86], [0.35, 6.99, 32.5], [-0.41, 4.82, 31.77], [-0.39, 4.84, 29.41], [-1.86, 6.54, 28.55], [-1.83, 6.52, 26.11], [0.38, 7.23, 25.03], [-0.41, 4.82, 49.41]], "relaxed_positions_A": [[-0.11, 10.02, 6.59], [0.04, 15.67, 6.92], [0.85, 2.44, 6.92], [3.46, 6.56, 6.88], [-1.91, 9.93, 7.07], [0.7, 8.33, 7.12], [-1.24, 13.2, 7.21], [1.33, 5.0, 7.17], [0.3, 3.71, 7.65], [2.95, 5.25, 7.62], [-1.97, 9.9, 8.65], [0.71, 8.4, 8.76], [-0.45, 9.47, 9.22], [2.2, 8.81, 9.23], [0.36, 3.78, 9.29], [2.96, 5.3, 9.26], [-2.36, 11.28, 9.41], [0.28, 6.93, 9.32], [1.37, 5.46, 10.46], [-1.28, 12.66, 10.42], [1.35, 2.39, 10.42], [-1.31, 15.77, 10.39], [2.46, 6.9, 11.54], [-0.18, 11.31, 11.54], [-0.29, 14.43, 11.55], [-2.93, 12.89, 11.55], [0.68, 8.85, 11.73], [-1.96, 9.36, 11.73], [2.15, 8.33, 12.22], [-0.49, 9.88, 12.22], [-0.3, 14.44, 13.19], [-2.94, 12.89, 13.19], [1.17, 4.81, 13.68], [-1.47, 13.41, 13.68], [2.14, 8.34, 13.85], [-0.5, 9.88, 13.85], [-0.61, 15.87, 13.87], [-3.25, 11.46, 13.87], [-2.16, 10.05, 14.97], [0.48, 8.16, 14.97], [3.12, 6.95, 14.97], [0.48, 2.15, 14.97], [-1.08, 11.46, 16.07], [1.56, 6.76, 16.07], [-3.83, 9.88, 16.09], [4.09, 8.34, 16.09], [2.42, 4.3, 16.26], [-0.22, 13.92, 16.26], [-1.39, 12.89, 16.75], [1.25, 5.33, 16.75], [-3.84, 9.88, 17.72], [4.09, 8.33, 17.72], [-2.37, 9.36, 18.21], [0.27, 8.85, 18.21], [-1.47, 12.92, 18.39], [1.25, 5.33, 18.41], [1.09, 2.18, 18.44], [3.74, 6.92, 18.44], [-0.44, 14.67, 19.52], [-3.09, 12.48, 19.56], [-0.39, 11.52, 19.38], [2.25, 6.67, 19.67], [0.66, 6.73, 20.79], [-1.84, 11.2, 20.51], [-1.85, 14.86, 21.0], [0.72, 3.36, 20.98], [4.45, 9.17, 20.7], [-3.4, 9.13, 20.72], [0.54, 8.02, 21.77], [-2.05, 9.81, 21.31], [-1.92, 14.38, 22.54], [0.59, 3.87, 22.53], [-0.9, 13.11, 22.7], [1.83, 4.88, 22.87], [0.5, 7.68, 23.41], [-2.25, 10.02, 22.89], [-1.41, 15.33, 23.78], [0.72, 2.81, 23.79], [4.45, 9.19, 23.89], [-0.7, 10.88, 23.61], [-0.11, 0.92, 6.59], [0.04, 6.56, 6.92], [0.85, 11.55, 6.92], [-1.83, 6.56, 6.88], [3.38, 9.93, 7.07], [-4.59, 8.33, 7.12], [-1.24, 4.09, 7.21], [1.33, 14.11, 7.17], [0.3, 12.82, 7.65], [-2.33, 5.25, 7.62], [3.31, 9.9, 8.65], [-4.58, 8.4, 8.76], [4.83, 9.47, 9.22], [-3.08, 8.81, 9.23], [0.36, 12.88, 9.29], [-2.33, 5.3, 9.26], [2.93, 11.28, 9.41], [0.28, 16.04, 9.32], [1.37, 14.57, 10.46], [-1.28, 3.56, 10.42], [1.35, 11.49, 10.42], [-1.31, 6.66, 10.39], [-2.83, 6.9, 11.54], [-0.18, 2.2, 11.54], [-0.29, 5.33, 11.55], [2.35, 12.89, 11.55], [-4.6, 8.85, 11.73], [3.32, 9.36, 11.73], [-3.14, 8.33, 12.22], [4.79, 9.88, 12.22], [-0.3, 5.33, 13.19], [2.35, 12.89, 13.19], [1.17, 13.92, 13.68], [-1.47, 4.3, 13.68], [-3.14, 8.34, 13.85], [4.78, 9.88, 13.85], [-0.61, 6.76, 13.87], [2.04, 11.46, 13.87], [3.12, 10.05, 14.97], [0.48, 17.27, 14.97], [-2.16, 6.95, 14.97], [0.48, 11.26, 14.97], [-1.08, 2.35, 16.07], [-3.72, 6.76, 16.07], [1.45, 9.88, 16.09], [-1.19, 8.34, 16.09], [2.42, 13.41, 16.26], [-0.22, 4.81, 16.26], [-1.39, 3.78, 16.75], [1.25, 14.44, 16.75], [1.45, 9.88, 17.72], [-1.2, 8.33, 17.72], [2.91, 9.36, 18.21], [-5.01, 8.85, 18.21], [-1.34, 3.78, 18.37], [1.25, 14.45, 18.36], [1.13, 11.35, 18.29], [-1.5, 6.92, 18.4], [-0.41, 5.59, 19.44], [2.2, 12.79, 19.38], [-0.48, 2.39, 19.6], [-3.06, 6.73, 19.48], [0.66, 16.04, 20.51], [3.03, 11.24, 20.35], [-2.05, 5.25, 20.49], [0.49, 13.0, 20.44], [-0.66, 8.96, 21.17], [1.94, 8.86, 21.44], [-4.78, 8.37, 21.19], [3.13, 9.96, 21.33], [-2.11, 5.46, 22.11], [0.59, 12.85, 22.04], [-0.86, 4.59, 22.74], [1.76, 13.85, 22.57], [0.44, 17.46, 22.8], [3.58, 10.53, 22.77], [-2.09, 6.97, 22.54], [0.94, 11.37, 22.59], [-3.01, 8.25, 23.6], [2.61, 11.87, 23.76], [-1.15, 8.73, 47.89], [-2.67, 10.47, 47.19], [-2.66, 10.47, 44.83], [-0.4, 10.91, 44.1], [-0.4, 10.91, 41.75], [-1.15, 8.74, 41.02], [-1.15, 8.74, 38.66], [-2.66, 10.47, 37.93], [-2.66, 10.47, 35.57], [-0.4, 10.9, 34.84], [-0.4, 10.91, 32.48], [-1.15, 8.74, 31.75], [-1.17, 8.73, 29.36], [-2.7, 10.5, 28.72], [-2.72, 10.5, 26.37], [-0.44, 10.96, 25.86], [-1.16, 8.74, 49.39], [1.86, 11.34, 47.89], [0.35, 13.07, 47.19], [0.36, 13.08, 44.83], [2.62, 13.51, 44.1], [2.62, 13.51, 41.75], [1.86, 11.34, 41.02], [1.87, 11.34, 38.66], [0.36, 13.07, 37.93], [0.36, 13.07, 35.57], [2.62, 13.51, 34.84], [2.62, 13.51, 32.48], [1.86, 11.34, 31.75], [1.83, 11.35, 29.36], [0.32, 13.13, 28.64], [0.3, 13.18, 26.28], [2.59, 13.36, 25.62], [1.86, 11.34, 49.39], [-1.91, 12.64, 47.89], [1.86, 5.26, 47.19], [1.87, 5.27, 44.83], [-1.15, 14.81, 44.1], [-1.15, 14.81, 41.75], [-1.91, 12.64, 41.02], [-1.91, 12.64, 38.66], [1.86, 5.27, 37.93], [1.87, 5.27, 35.57], [-1.15, 14.81, 34.84], [-1.15, 14.81, 32.48], [-1.91, 12.64, 31.75], [-1.94, 12.69, 29.37], [1.82, 5.28, 28.49], [1.76, 5.32, 26.02], [-1.25, 14.95, 25.42], [-1.91, 12.64, 49.39], [1.11, 15.24, 47.89], [-0.4, 16.97, 47.19], [-0.4, 16.98, 44.83], [-3.42, 8.3, 44.1], [-3.41, 8.3, 41.75], [1.11, 15.24, 41.02], [1.11, 15.24, 38.66], [-0.4, 16.98, 37.93], [-0.4, 16.98, 35.57], [-3.42, 8.3, 34.84], [-3.41, 8.3, 32.48], [1.11, 15.24, 31.75], [1.17, 15.23, 29.39], [-0.4, 16.93, 28.78], [-0.41, 16.96, 26.45], [-3.43, 8.29, 25.86], [1.11, 15.24, 49.39], [2.62, 7.43, 47.89], [1.11, 9.17, 47.19], [1.11, 9.17, 44.83], [3.37, 9.6, 44.1], [3.38, 9.6, 41.75], [2.62, 7.44, 41.02], [2.62, 7.44, 38.66], [1.11, 9.17, 37.93], [1.11, 9.17, 35.57], [3.37, 9.6, 34.84], [3.38, 9.6, 32.48], [2.62, 7.44, 31.75], [2.6, 7.41, 29.38], [1.1, 9.14, 28.65], [1.08, 9.19, 26.28], [3.39, 9.61, 25.91], [2.62, 7.43, 49.39], [0.35, 0.93, 47.89], [-1.16, 2.66, 47.19], [-1.15, 2.67, 44.83], [1.11, 3.1, 44.1], [1.11, 3.1, 41.75], [0.36, 0.93, 41.02], [0.36, 0.93, 38.66], [-1.15, 2.66, 37.93], [-1.15, 2.66, 35.57], [1.11, 3.1, 34.84], [1.11, 3.1, 32.48], [0.36, 0.93, 31.75], [0.34, 0.91, 29.42], [-1.14, 2.67, 28.79], [-1.14, 2.68, 26.48], [1.0, 3.04, 25.43], [0.35, 0.93, 49.39], [-0.4, 4.83, 47.89], [-1.91, 6.56, 47.19], [-1.91, 6.57, 44.83], [0.35, 7.0, 44.1], [0.36, 7.0, 41.75], [-0.4, 4.83, 41.02], [-0.4, 4.83, 38.66], [-1.91, 6.57, 37.93], [-1.91, 6.57, 35.57], [0.36, 7.0, 34.84], [0.36, 7.0, 32.48], [-0.4, 4.83, 31.75], [-0.38, 4.85, 29.39], [-1.85, 6.54, 28.53], [-1.85, 6.52, 26.09], [0.37, 7.22, 25.04], [-0.4, 4.83, 49.39]], "largest_force_eV_per_A": 0.042}, "spins_of_the_dangling_bonds": ["from a start with opposed spins, and in our DFT code's spheres, the 7 atoms with dangling bonds on Si's joining face keep 0.25 µB, of both signs, when it's bare, and next to none in the joined cell", "spin on the dangling bonds of its joining face lowers Si's bare slab by 0.18 J/m², once it's relaxed again", "starting the dangling bonds with spin lowers the joined cell by next to nothing"], "notes_on_the_results": {"warnings": ["Alone, the slab of Si isn't fully reconstructed, and only its spins keep states out of the depths of its gap. Its bare levels, the dipole and the work may therefore be far from a real surface's, and so may the line-up where the crystals hardly bond.", "ZnSiO₃'s bare levels, and so the dipole, are those of its partly filled plane, and may be far from a real surface's. So may the line-up, where the crystals hardly bond.", "The joined cell has next to no gap in r²SCAN, so the offsets depend on how the states there are filled.", "The joined cell has rearranged, moving an atom of Zn in ZnSiO₃ by 1.7 Å, and another search could end elsewhere.", "Alone, the slab of ZnSiO₃ has rearranged, moving an atom of Zn by 2.5 Å. Its bare levels are that slab's, and the work is measured against it.", "The dangling bonds' spins were started only in the collinear ways that the method names, on structures that were found without them. r²SCAN often favours magnetism too much, and the real face may have none."]}, "run_times": ["structure search with the learned potential PET-MAD and D3 (279 atoms): 1,672 s on 16 vCPUs (AMD EPYC).", "r²SCAN+rVV10 potentials and edges of a bulk crystal in our DFT code, 2 runs (2 to 20 atoms): 5 to 7 s each on 16 vCPUs (AMD EPYC, Intel Xeon).", "HSE06 band edges of a bulk crystal in our DFT code, 2 runs (2 to 20 atoms): 6 to 13 s each on 16 vCPUs (AMD EPYC, Intel Xeon).", "r²SCAN+rVV10 relaxation of a slab in our DFT code, 3 runs (119 to 279 atoms): 57 to 795 s each on 16 vCPUs (AMD EPYC, Intel Xeon).", "r²SCAN+rVV10 single point of a slab in our DFT code, 3 runs (119 to 279 atoms): 61 to 142 s each on 16 vCPUs (AMD EPYC, Intel Xeon).", "r²SCAN+rVV10 single point of a slab, from further starts of its spins, in our DFT code, 4 runs (119 to 279 atoms): 47 to 416 s each on 16 vCPUs (AMD EPYC, Intel Xeon).", "r²SCAN+rVV10 relaxation of a slab, from further starts of its spins, in our DFT code (119 atoms): 149 s on 16 vCPUs (AMD EPYC).", "HSE06 band edges of ZnSiO₃, at listed points and over the zone, in our DFT code (20 atoms): 12 s on 16 vCPUs (AMD EPYC).", "HSE06 band edges of Si, at listed points and over the zone, in our DFT code (2 atoms): 7 s on 16 vCPUs (AMD EPYC)."]}